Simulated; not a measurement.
{"formula": "Ba2AuS3", "space_group": "Immm", "property": "Bader charges", "method": {"name": "r²SCAN+rVV10, with Bader's analysis of the density", "program": "our DFT code", "known_error": "In our tests on over 100 crystals, our DFT code's and VASP's mean charges of an element differed by 0.01 e in the median, and by about 0.3 e at most, in perchlorates, where our DFT code's match a calculation with all the electrons."}, "notes": ["Sites are numbered by element in the order of the structure's list, and are given only where an element's atoms differ by 0.05 e or more.", "A Bader charge is not an oxidation state: in a salt it's usually smaller, and in an alloy it also counts how the atoms share the space.", "Our own script averages the atoms' charges, and gives any maximum of the density on a bond between two like atoms of a non-metal or metalloid to those atoms.", "Electrons between the atoms, as in an electride, count as an atom's unless the density has a maximum there.", "The values leave out spin–orbit coupling."], "structure": {"cell": {"a": 4.267, "b": 5.01, "c": 15.538}, "sites": [["Ba", "4i", 0, 0, 0.3554], ["Au", "2a", 0, 0, 0], ["S", "2d", 0.5, 0, 0.5], ["S", "4i", 0, 0, 0.1548]], "relaxed_in": "r²SCAN+rVV10", "starting_structure": "a guess, made by putting other elements into another crystal's structure, and relaxing or resizing it with learned potentials"}, "values": {"mean_charges_e": {"Ba": 1.48, "Au": 0.19, "S": -1.05}, "charges_of_unlike_sites_e": {"S1": -0.93, "S2": -1.11}, "mean_basin_volumes_Å3": {"Ba": 26.8, "Au": 25.0, "S": 29.2}}, "ground_state": {"method": "r²SCAN+rVV10", "program": "our DFT code", "energy_above_hull_meV_per_atom": 0, "magnetic_order": "none"}, "run_times": {"this_property": ["Our DFT code, r²SCAN+rVV10 single point with Bader charges (6 atoms, 576 k-points): 22 s on 4 vCPUs (AMD EPYC)."]}}